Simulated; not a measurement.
{"title": "Ordered monolayers of R–CH=CH₂ (R = biphenyl-4-yl) on Ge(100)-(2×1), with one H on each dimer atom", "method": "Plane-wave PAW DFT in VASP 6.6.1, at 0 K with no vibrations. rev-vdW-DF2 relaxed the structures, and r²SCAN+rVV10, optB88-vdW and BEEF-vdW are single points on those. The three vdW-DFs use VASP's recommended PAW datasets at 500 eV, and r²SCAN+rVV10 harder ones at 600 eV. The single points have real-space projectors, a dipole correction and on a metal a finer mesh of k-points than the relaxations. Smearing is Gaussian, of 0.15 eV on a metal and otherwise 0.03, and energies are extrapolated to none. At each density, rigid molecules with extended chains were packed from random starts, the learned potential PET-MAD-S with D3 relaxed and varied the best of those, and DFT relaxed the lowest few. The free molecule is the lowest of up to four conformers, with its chain extended.", "known_errors": "This kind of calculation missed our marks against measured monolayers, each of which was compared at its measured density, or else at the one with the lowest energy per molecule. For 33 layers the change of work function was off by 0.5 to 0.6 eV (69 to 87%, by the functional), mostly too negative, which is about as poor as guessing one value. Only 8 of those were measured from a clean face, and there rev-vdW-DF2 was off by 0.4 eV (56%). The tilts of 22 were off by 23° (109%), mostly too large. The thicknesses of 13 were off by 18%, and the densities of 18 by 19%, both mostly too small. The energies are unchecked. A second, harder search of 55 random layers found a packing over 0.1 eV lower for 3 of them, by up to 0.3 eV (16%). It moved their changes of work function, which depend strongly on the packing, by about 0.14 eV (12%) on average, and by up to 1.6 eV. Finer k-points moved 16 layers' energies by at most 0.02 eV (0.3% on average). The layer is a perfect crystal with at most three molecules in its cell, on a flat face. So small a cell can space the heads unevenly, which overstates a layer's crowding. A real layer has disordered chains, domains and pinholes, and may rebuild the face, as thiolates do on Cu, Ag and Au by binding adatoms. The search started from the stated form of the head, with acidic protons free to move, so another form may be lower. No barrier to forming the layer, or to its falling apart, was calculated. The energies leave out the entropy that a gas loses on binding, and any solvent, so they don't by themselves say which density forms. ", "face": {"name": "Ge(100)-(2×1), with one H on each dimer atom", "made": "The slab was cut from the bulk crystal, with 7 atomic layers and an H-capped back. The lowest 2 layers and their H are held. It keeps the lattice constants of r²SCAN+rVV10, and was relaxed again in each layer's own cell."}, "molecule": {"formula": "C₁₄H₁₂", "smiles": "C=Cc1ccc(cc1)c1ccccc1", "R": "biphenyl-4-yl"}, "equation": "Ge–H* + R–CH=CH₂ → Ge–CH₂CH₂R*", "notation": "* marks what is on the face, and a negative energy is downhill from the clean face and the gas. A tilt is from the face's normal, and the thickness runs from the clean face's highest atom to each molecule's highest, both other than H, and is averaged over the cell's molecules. The change of work function is that of the vacuum level over the face, against that under the slab. It leaves out band bending.", "layers": [{"molecules_per_nm²": 3.13, "area_per_molecule_Å²": 32.0, "molecules_in_the_cell": 2, "k_points": "2×2", "energy_of_the_equation_per_molecule_eV": {"rev-vdW-DF2": -1.79, "r²SCAN+rVV10": -1.91, "optB88-vdW": -2.07, "BEEF-vdW": -1.53}, "energy_per_area_in_rev-vdW-DF2_eV_per_nm²": -5.6, "change_of_work_function_eV": {"rev-vdW-DF2": -0.54, "r²SCAN+rVV10": -0.54, "optB88-vdW": -0.56, "BEEF-vdW": -0.56}, "tilt_of_each_tail_degrees": [48, 47], "thickness_Å": 8.8, "each_molecule's_bonds_to_the_face_Å": ["C–Ge 2.00", "C–Ge 2.00"], "packings_relaxed_with_the_potential": 80, "DFT's_other_packings_above_it_eV_per_molecule": [0.04, 0.06]}], "structure_of_one_layer": {"molecules_per_nm²": 3.13, "cell_Å": [[5.657, -5.657, 0.0], [5.657, 5.657, 0.0], [0.0, 0.0, 42.0]], "atoms_Å": ["Ge 2.83 0.00 1.94 held", "H 1.98 -0.85 1.01 held", "H 3.68 0.85 1.01 held", "Ge 8.49 0.00 1.94 held", "H 7.64 -0.85 1.00 held", "H 9.33 0.85 1.00 held", "Ge 4.24 -1.41 3.35 held", "Ge 4.24 4.24 3.35 held", "Ge 5.68 -0.02 4.80", "Ge 5.64 -5.63 4.80", "Ge 7.06 -1.41 6.33", "Ge 1.42 -1.41 6.16", "Ge 8.48 0.01 7.82", "Ge 2.84 -0.03 7.58", "Ge 4.33 4.18 9.16", "Ge 4.15 -1.36 9.21", "Ge 0.55 -0.50 10.46", "H 5.81 5.57 11.91", "Ge 5.15 0.54 10.45", "H 5.63 0.14 11.88", "Ge 5.66 2.83 1.94 held", "H 4.81 1.98 1.01 held", "H 6.51 3.68 1.01 held", "Ge 5.66 -2.83 1.94 held", "H 4.81 -3.67 1.00 held", "H 6.50 -1.98 1.00 held", "Ge 7.07 1.41 3.35 held", "Ge 1.41 1.41 3.35 held", "Ge 2.85 -2.85 4.80", "Ge 8.46 -2.81 4.80", "Ge 4.25 -4.24 6.33", "Ge 4.24 1.41 6.18", "Ge 5.66 -2.83 7.84", "Ge 5.64 2.84 7.56", "Ge 1.53 1.34 9.14", "Ge 6.99 1.52 9.13", "Ge 3.36 2.34 10.49", "Ge 7.93 3.32 10.52", "C 8.35 2.62 12.35", "C 8.94 3.63 13.34", "C 9.76 2.96 14.42", "C 10.93 2.27 14.05", "C 11.71 1.62 15.00", "C 11.36 1.63 16.36", "C 10.19 2.32 16.73", "C 9.41 2.98 15.77", "C 12.17 0.90 17.35", "C 13.57 0.77 17.19", "C 14.33 0.05 18.11", "C 13.72 -0.55 19.22", "C 12.34 -0.43 19.39", "C 11.58 0.29 18.47", "H 7.44 2.15 12.75", "H 9.07 1.80 12.15", "H 8.13 4.23 13.79", "H 9.60 4.34 12.80", "H 11.21 2.23 13.00", "H 12.60 1.07 14.68", "H 9.90 2.37 17.78", "H 8.52 3.53 16.09", "H 14.06 1.25 16.35", "H 15.41 -0.03 17.97", "H 14.33 -1.11 19.94", "H 11.86 -0.90 20.25", "H 10.49 0.35 18.60", "C 2.48 3.00 12.16", "C 3.28 3.81 13.16", "C 4.19 3.03 14.08", "C 4.31 1.64 14.04", "C 5.11 0.95 14.95", "C 5.83 1.63 15.95", "C 5.72 3.03 15.99", "C 4.92 3.72 15.07", "C 6.61 0.89 16.97", "C 7.17 -0.37 16.68", "C 7.86 -1.09 17.66", "C 8.00 -0.58 18.95", "C 7.45 0.68 19.25", "C 6.77 1.40 18.27", "H 1.66 3.62 11.75", "H 2.00 2.13 12.63", "H 2.57 4.38 13.80", "H 3.87 4.59 12.65", "H 3.75 1.06 13.30", "H 5.14 -0.14 14.92", "H 6.26 3.61 16.74", "H 4.85 4.81 15.13", "H 7.08 -0.79 15.68", "H 8.29 -2.07 17.41", "H 8.52 -1.15 19.71", "H 7.55 1.09 20.25", "H 6.32 2.36 18.53"]}, "run_times": ["rev-vdW-DF2 relaxation of a molecule in VASP, with the learned potential PET-MAD-S choosing the steps (26 atoms): 326 s on 32 vCPUs (AMD EPYC).", "single points of a molecule in VASP, in rev-vdW-DF2, optB88-vdW, BEEF-vdW (26 atoms): 301 s on 32 vCPUs (AMD EPYC).", "single points of a molecule in VASP, in r²SCAN+rVV10 (26 atoms): 720 s on 32 vCPUs (AMD EPYC).", "search over packings with the learned potential PET-MAD-S and D3 (92 atoms): 710 s on 32 vCPUs (AMD EPYC).", "rev-vdW-DF2 relaxation in VASP, with the learned potential PET-MAD-S choosing the steps, 3 runs (92 atoms): 874 to 1,859 s each on 32 vCPUs (AMD EPYC).", "rev-vdW-DF2 relaxation in VASP, with the learned potential PET-MAD-S choosing the steps, 3 runs (40 atoms): 794 to 1,070 s each on 16 vCPUs (AMD EPYC).", "single points in VASP, in rev-vdW-DF2, optB88-vdW, BEEF-vdW (92 atoms): 1,026 s on 32 vCPUs (AMD EPYC).", "single points in VASP, in r²SCAN+rVV10, 2 runs (40 to 92 atoms): 674 to 987 s each on 32 vCPUs (AMD EPYC, Intel Xeon).", "single points in VASP, in rev-vdW-DF2, with spin (92 atoms): 517 s on 32 vCPUs (AMD EPYC).", "single points in VASP, in rev-vdW-DF2, optB88-vdW, BEEF-vdW (40 atoms): 2,594 s on 16 vCPUs (AMD EPYC)."]}